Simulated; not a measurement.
{"material": "P-3m1 Ag₂BaS₂(0001) on P-3m1 HfS₂(0001)", "family": "junctions of semiconductors and insulators", "design": {"substrate": "HfS2", "film": "Ag2BaS2", "fit": 1}, "method": "One abrupt interface between two stoichiometric slabs in vacuum, at 0 K, with the film strained to the substrate. Indices are on the axes of each space group's standard setting. Each crystal was relaxed beforehand in r²SCAN+rVV10 in VASP. The learned potential PET-MAD ranked its faces and endings, and with D3 chose the arrangement, and but for magnetic metals and some other magnets set the film's thinning and inner displacements and each slab's far face, which DFT holds as they are. r²SCAN+rVV10 in our DFT code (PAW, 480 eV, dipole correction) relaxed up to 6 Å on each side of the interface, and the same atoms of each slab alone, for up to three pairs of endings. The values are those of the pair with the highest work of separation less the cost of its two cuts, which is the potential's less what the bare slabs gain in DFT. Band edges are those of the unstrained bulk crystals in HSE06, plus any spin–orbit shift from r²SCAN in VASP, lined up by the atoms' potentials in each slab's middle, and followed to the interface along any field there.", "check_against_measurements": {"summary": "The valence offsets were compared with published measurements on 103 pairs, whatever face was measured, and the conduction offsets on 40, many of them derived from measured gaps. They were 0.91 and 0.93 eV off (root mean square). Half of the valence offsets were within 0.38 eV, but 19 missed by over 1 eV, and the worst by 3.9 eV. Sorted afterwards, those with a face that is said to be made neutral by a partly filled plane, or with a warning of a field, did no better than predicting no change, and those with a gap of over 6 eV were about 1.2 eV off. The work and the dipole are unchecked. About a fifth of the library was added after this comparison: most of its magnets, ordered alloys and semimetals, every crystal of over 24 atoms, and those with Pr, Nd or a noble gas.", "properties": {"valence offset": {"bar": "missed, with a mean error in a change of 0.92 eV, against a bar of 0.35 and 1.76 for predicting no change", "least_change_taken_as_resolved": "0.95 eV"}, "conduction offset": {"bar": "missed, with a mean error in a change of 0.70 eV, against a bar of 0.35 and 1.42 for predicting no change", "least_change_taken_as_resolved": "0.95 eV"}}}, "warnings": ["Nothing tests how far the two crystals would react in time, or whether this interface could be grown. Other faces, endings or oxygen contents can give very different values."], "caution": "Some of these results are doubtful; see the notes after them.", "substrate": {"formula": "HfS2", "space_group": "P-3m1", "lattice_lengths_A": [3.63, 3.63, 5.885], "face": "(0001)", "cells_in_the_ending": 1, "outer_planes_before_relaxing": "S, Hf at 1.4 Å, S at 2.9 Å", "on_the_relaxed_bare_face": "each element's outermost atom lies at a depth of 0.0 Å for S and 1.4 Å for Hf", "hse06_gap_eV": 1.85, "r2scan_rvv10_gap_without_spin_orbit_coupling_eV": 1.33, "spin_orbit_coupling_included": true, "bare_ionisation_energy_eV": 6.81, "bare_electron_affinity_eV": 4.96}, "film": {"formula": "Ag2BaS2", "space_group": "P-3m1", "lattice_lengths_A": [4.353, 4.353, 7.203], "face": "(0001)", "cells_in_the_ending": 1, "outer_planes_before_relaxing": "Ag, S at 0.9 Å, Ba at 2.7 Å", "on_the_relaxed_bare_face": "each element's outermost atom lies at a depth of 0.0 Å for Ag, 0.5 Å for S and 2.5 Å for Ba", "note": "The lattice lengths are the unstrained crystal's, and the bare levels the strained film's.", "hse06_gap_eV": 1.99, "r2scan_rvv10_gap_without_spin_orbit_coupling_eV": 1.36, "spin_orbit_coupling_included": true, "bare_ionisation_energy_eV": 5.49, "bare_electron_affinity_eV": 3.5}, "fit": "3 cells of Ag₂BaS₂(0001) on 4 of HfS₂(0001), with [01-10] along [11-20], in 45.6 Å² and 108 atoms; the film is strained by −3.7% and −3.7% in the plane and +3.6% along its normal", "values": {"valence_offset_eV": 0.98, "conduction_offset_eV": 1.12, "work_of_separation_J_per_m2": 0.52, "shortest_distance_across_A": 2.74, "interface_dipole_eV": -0.34, "alignment": "staggered (type II), with the lower conduction edge in HfS₂ and the higher valence edge in Ag₂BaS₂"}, "standard_errors": {}, "definitions": {"valence_offset_eV": "The film's valence edge less the substrate's.", "conduction_offset_eV": "The film's conduction edge less the substrate's.", "work_of_separation_J_per_m2": "The energy to part the interface into two relaxed slabs, with the film still strained.", "shortest_distance_across_A": "The shortest distance between an atom of the substrate and one of the film.", "interface_dipole_eV": "How far joining raises the film's levels against the substrate's, from where a common vacuum level puts them."}, "search": ["the learned potential PET-MAD, with D3's dispersion, relaxed 32 placings, and has a work of separation of 0.67 J/m² for this one", "HfS₂ ends, before relaxing and in one cell of its face, in S, Hf at 1.4 Å, S at 2.9 Å", "Ag₂BaS₂ ends, before relaxing and in one cell of its face, in Ag, S at 0.9 Å, Ba at 2.7 Å"], "other_endings": [], "bonding": "shortest distance across 2.74 Å (Ag–S, the film's atom first); contacts within 1.17 times their covalent radii and 0.7 Å of both atoms' shortest: Ag–S 6.6 per nm² at 2.74–2.79 Å", "structure": {"cell_A": [[7.26, 0.0, 0.0], [-3.63, 6.287, 0.0], [0.0, 0.0, 64.0]], "symbols": "S Hf S S Hf S S Hf S S Hf S S Hf S S Hf S S Hf S S Hf S S Hf S S Hf S S Hf S S Hf S S Hf S S Hf S S Hf S S Hf S Ag S Ba S Ag Ag S Ba S Ag Ag S Ba S Ag Ag S Ba S Ag Ag S Ba S Ag Ag S Ba S Ag Ag S Ba S Ag Ag S Ba S Ag Ag S Ba S Ag Ag S Ba S Ag Ag S Ba S Ag Ag S Ba S Ag", "substrate_atoms": 48, "positions_from_the_learned_potential_A": [[1.81, 1.04, 6.67], [3.62, 6.27, 8.1], [-0.0, 2.09, 9.54], [1.81, 1.05, 12.55], [0.0, 0.0, 13.99], [-0.0, 2.1, 15.42], [1.81, 1.05, 18.44], [0.0, 0.0, 19.87], [-0.0, 2.1, 21.31], [1.83, 1.03, 24.29], [3.63, 6.27, 25.7], [0.02, 2.1, 27.15], [-0.0, 4.18, 6.67], [5.44, 3.13, 8.1], [-1.82, 5.23, 9.54], [-0.0, 4.19, 12.55], [5.44, 3.14, 13.99], [-1.81, 5.24, 15.42], [-0.0, 4.19, 18.44], [5.44, 3.14, 19.87], [-1.81, 5.24, 21.31], [0.02, 4.17, 24.28], [-1.8, 3.13, 25.69], [-1.82, 5.22, 27.15], [5.44, 1.04, 6.67], [-0.01, 6.27, 8.1], [3.63, 2.09, 9.54], [5.44, 1.05, 12.55], [3.63, 0.0, 13.99], [3.63, 2.1, 15.42], [5.44, 1.05, 18.44], [3.63, 0.0, 19.87], [3.63, 2.1, 21.31], [5.45, 1.03, 24.28], [0.01, 6.26, 25.71], [3.66, 2.07, 27.15], [3.63, 4.18, 6.67], [1.81, 3.13, 8.1], [1.81, 5.23, 9.54], [3.63, 4.19, 12.55], [1.81, 3.14, 13.99], [1.81, 5.24, 15.42], [3.63, 4.19, 18.44], [1.81, 3.14, 19.87], [1.81, 5.24, 21.31], [3.64, 4.18, 24.28], [1.83, 3.13, 25.71], [1.83, 5.23, 27.17], [3.07, 3.06, 57.33], [4.28, 0.96, 56.76], [-1.77, 3.06, 54.78], [3.07, 3.06, 52.87], [4.28, 0.96, 51.92], [3.07, 3.06, 50.16], [4.28, 0.96, 49.22], [5.49, 3.06, 47.3], [3.07, 3.06, 45.39], [4.28, 0.96, 44.46], [3.07, 3.06, 42.69], [4.28, 0.96, 41.76], [5.49, 3.06, 39.84], [3.07, 3.06, 37.93], [4.28, 0.96, 36.99], [3.07, 3.06, 35.23], [4.28, 0.96, 34.32], [5.49, 3.06, 32.34], [3.06, 3.08, 30.47], [4.28, 0.97, 29.64], [-0.56, 5.15, 57.33], [0.65, 3.06, 56.76], [1.86, 5.15, 54.78], [-0.56, 5.15, 52.87], [0.65, 3.06, 51.92], [-0.56, 5.15, 50.16], [0.65, 3.06, 49.22], [1.86, 5.15, 47.3], [-0.56, 5.15, 45.39], [0.65, 3.06, 44.46], [-0.56, 5.15, 42.69], [0.65, 3.06, 41.76], [1.86, 5.15, 39.84], [-0.56, 5.15, 37.93], [0.65, 3.06, 36.99], [-0.56, 5.15, 35.23], [0.65, 3.05, 34.32], [1.86, 5.15, 32.35], [-0.53, 5.15, 30.47], [0.64, 3.04, 29.65], [6.7, 0.96, 57.33], [4.28, 5.15, 56.76], [1.86, 0.96, 54.78], [-0.56, 0.96, 52.87], [4.28, 5.15, 51.92], [6.7, 0.96, 50.16], [4.28, 5.15, 49.22], [1.86, 0.96, 47.3], [6.7, 0.96, 45.39], [4.28, 5.15, 44.46], [6.7, 0.96, 42.69], [4.28, 5.15, 41.76], [1.86, 0.96, 39.84], [6.7, 0.96, 37.93], [4.28, 5.15, 36.99], [6.7, 0.96, 35.23], [-2.97, 5.15, 34.32], [1.86, 0.96, 32.33], [6.69, 0.94, 30.47], [-2.96, 5.15, 29.65]], "relaxed_positions_A": [[1.81, 1.04, 6.67], [3.62, 6.27, 8.1], [-0.0, 2.09, 9.54], [1.81, 1.05, 12.55], [0.0, 0.0, 13.99], [0.0, 2.1, 15.42], [1.81, 1.05, 18.44], [0.0, 0.0, 19.87], [0.0, 2.1, 21.31], [1.83, 1.03, 24.3], [3.63, 6.27, 25.72], [0.02, 2.1, 27.17], [-0.0, 4.18, 6.67], [5.44, 3.13, 8.1], [-1.82, 5.23, 9.54], [0.0, 4.19, 12.55], [5.44, 3.14, 13.99], [-1.81, 5.24, 15.42], [0.0, 4.19, 18.44], [5.44, 3.14, 19.87], [-1.81, 5.24, 21.31], [0.01, 4.18, 24.29], [-1.81, 3.13, 25.73], [-1.83, 5.22, 27.17], [5.44, 1.04, 6.67], [-0.01, 6.27, 8.1], [3.63, 2.09, 9.54], [5.44, 1.05, 12.55], [3.63, 0.0, 13.99], [3.63, 2.1, 15.42], [5.44, 1.05, 18.44], [3.63, 0.0, 19.87], [3.63, 2.1, 21.31], [5.46, 1.03, 24.29], [0.01, 6.27, 25.72], [3.65, 2.07, 27.17], [3.63, 4.18, 6.67], [1.81, 3.13, 8.1], [1.81, 5.23, 9.54], [3.63, 4.19, 12.55], [1.81, 3.14, 13.99], [1.81, 5.24, 15.42], [3.63, 4.19, 18.44], [1.81, 3.14, 19.87], [1.81, 5.24, 21.31], [3.64, 4.18, 24.29], [1.83, 3.13, 25.72], [1.82, 5.22, 27.18], [3.07, 3.06, 57.31], [4.28, 0.97, 56.74], [-1.77, 3.07, 54.76], [3.07, 3.07, 52.85], [4.28, 0.97, 51.9], [3.07, 3.06, 50.14], [4.28, 0.97, 49.2], [5.49, 3.07, 47.29], [3.07, 3.07, 45.38], [4.28, 0.97, 44.44], [3.07, 3.06, 42.68], [4.28, 0.97, 41.74], [5.49, 3.07, 39.83], [3.07, 3.07, 37.91], [4.28, 0.97, 36.98], [3.07, 3.06, 35.21], [4.27, 0.97, 34.29], [5.49, 3.07, 32.37], [3.05, 3.1, 30.44], [4.26, 0.99, 29.67], [-0.56, 5.16, 57.31], [0.65, 3.07, 56.74], [1.86, 5.16, 54.76], [-0.56, 5.16, 52.85], [0.65, 3.06, 51.9], [-0.56, 5.16, 50.14], [0.65, 3.07, 49.2], [1.86, 5.16, 47.29], [-0.56, 5.16, 45.38], [0.65, 3.06, 44.44], [-0.56, 5.16, 42.68], [0.65, 3.07, 41.74], [1.86, 5.16, 39.83], [-0.56, 5.16, 37.91], [0.65, 3.06, 36.98], [-0.56, 5.16, 35.21], [0.65, 3.06, 34.29], [1.86, 5.16, 32.39], [-0.53, 5.16, 30.44], [0.64, 3.04, 29.67], [6.7, 0.97, 57.31], [4.28, 5.16, 56.74], [1.86, 0.97, 54.76], [-0.56, 0.97, 52.85], [4.28, 5.16, 51.9], [6.7, 0.97, 50.14], [4.28, 5.16, 49.2], [1.86, 0.97, 47.29], [6.7, 0.97, 45.38], [4.28, 5.16, 44.44], [6.7, 0.97, 42.68], [4.28, 5.16, 41.74], [1.86, 0.97, 39.83], [6.7, 0.97, 37.91], [4.28, 5.16, 36.98], [6.7, 0.97, 35.21], [-2.98, 5.16, 34.29], [1.86, 0.97, 32.36], [6.68, 0.95, 30.44], [-2.96, 5.16, 29.67]], "largest_force_eV_per_A": 0.012}, "notes_on_the_results": {"warnings": ["The slab of Ag₂BaS₂ carries a field, by which its levels are put 0.23 eV higher at the interface than in its middle. The values are less sure for that."]}, "run_times": ["structure search with the learned potential PET-MAD and D3 (108 atoms): 101 s on 16 vCPUs (AMD EPYC).", "r²SCAN+rVV10 potentials and edges of a bulk crystal in our DFT code, 2 runs (3 to 5 atoms): 5 to 6 s each on 16 vCPUs (AMD EPYC).", "HSE06 band edges of a bulk crystal in our DFT code, 2 runs (3 to 5 atoms): 7 to 8 s each on 16 vCPUs (AMD EPYC).", "r²SCAN+rVV10 relaxation of a slab in our DFT code, 3 runs (48 to 108 atoms): 23 to 487 s each on 16 vCPUs (AMD EPYC, Intel Xeon).", "r²SCAN+rVV10 single point of a slab in our DFT code, 3 runs (48 to 108 atoms): 16 to 196 s each on 16 vCPUs (AMD EPYC, Intel Xeon)."]}